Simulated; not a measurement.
{"series": "Adsorption of the C2 hydrocarbons on hydroxylated monoclinic HfO₂(-111), with 2.3 terminal OH and 2.3 bridging OH per nm²", "what_changes": "the order of the C–C bond", "about": "These values are gathered from the members' own records, and the series may have further members that aren't given here. A pair of members is compared in the methods that have both. The methods disagree on it if two put it in opposite orders, each by more than any stated margin, and it's otherwise too close to tell if one is within that margin. Signs are counted likewise. A percentage is null where the mean size is within the margin. Agreement between methods doesn't show that they're right.", "quantities": [{"quantity": "adsorption energy, in eV", "methods_and_checks": ["Plane-wave PAW DFT, with one adsorbate in a periodic slab's cell. A learned potential proposed the poses, r²SCAN+rVV10 relaxed the best, and the other functionals took its lowest structure, which they relaxed again on metals and left as it was elsewhere, so another form may be lower in them. Each value is for the lowest structure found in which the adsorbate stays whole, counted from the clean slab and the free adsorbate, and is negative for binding. A member that reacted in every start, or in effect in its lowest structure, is missing. Reactions weren't searched for and no barrier was calculated, so a member with no remark on a lower product may be only metastable too. Members can also differ in their cell, as each one's coverage shows, and unlike surfaces in their slab's thickness and in how fully they're ended."], "members": [{"member": "C2H6", "note": "0.8 per nm²; H partly bonded to the surface's Hf at 2.58 Å; its class is unchecked against measurements", "r²SCAN+rVV10": -0.39, "rev-vdW-DF2": -0.28, "RPBE-D3": -0.3, "HSE06-D3": -0.42, "ωB97M-V": -0.41}, {"member": "C2H4", "note": "0.8 per nm²; C partly bonded to the surface's Hf at 3.04 Å; its class is unchecked against measurements", "r²SCAN+rVV10": -0.57, "rev-vdW-DF2": -0.44, "RPBE-D3": -0.48, "HSE06-D3": -0.6, "ωB97M-V": -0.61}, {"member": "C2H2", "note": "0.8 per nm²; C bonded to the surface's Hf at 2.27 Å, with 1 Hf–O bond of the slab opened; its class is unchecked against measurements", "r²SCAN+rVV10": -0.72, "rev-vdW-DF2": -0.52, "RPBE-D3": -0.38, "HSE06-D3": -0.83, "ωB97M-V": -0.63}], "agreement": {"margin": 0.05, "all methods": {"on_each_member's_sign": {"agree": 3, "disagree": 0}, "on_each_pair's_order": {"agree": 2, "disagree": 1}}, "rev-vdW-DF2 against r²SCAN+rVV10": {"on_each_member's_sign": {"agree": 3, "disagree": 0}, "on_each_pair's_order": {"agree": 3, "disagree": 0}, "mean_difference": 0.147, "mean_absolute_difference_as_percent_of_the_mean_size": 26.2, "mean_absolute_difference_in_changes_between_members_as_percent_of_their_mean_size": 27.3}, "RPBE-D3 against r²SCAN+rVV10": {"on_each_member's_sign": {"agree": 3, "disagree": 0}, "on_each_pair's_order": {"agree": 2, "disagree": 1}, "mean_difference": 0.173, "mean_absolute_difference_as_percent_of_the_mean_size": 31.0, "mean_absolute_difference_in_changes_between_members_as_percent_of_their_mean_size": 75.8}, "HSE06-D3 against r²SCAN+rVV10": {"on_each_member's_sign": {"agree": 3, "disagree": 0}, "on_each_pair's_order": {"agree": 3, "disagree": 0}, "mean_difference": -0.0567, "mean_absolute_difference_as_percent_of_the_mean_size": 10.1, "mean_absolute_difference_in_changes_between_members_as_percent_of_their_mean_size": 24.2}, "ωB97M-V against r²SCAN+rVV10": {"on_each_member's_sign": {"agree": 3, "disagree": 0}, "on_each_pair's_order": {"agree": 2, "disagree": 0, "too_close_to_tell": 1}, "mean_difference": 0.01, "mean_absolute_difference_as_percent_of_the_mean_size": 8.9, "mean_absolute_difference_in_changes_between_members_as_percent_of_their_mean_size": 39.4}}}]}